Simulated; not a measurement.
{"material": "P2₁/c MoO₂(010) on P4mm PbTiO₃(100)", "family": "metals on semiconductors and insulators", "design": {"substrate": "PbTiO3", "film": "MoO2", "fit": 1}, "method": "One abrupt interface between two stoichiometric slabs in vacuum, at 0 K, with the film strained to the substrate. Indices are on the axes of each space group's standard setting. Each crystal was relaxed beforehand in r²SCAN+rVV10 in VASP. The learned potential PET-MAD ranked its faces and endings, and with D3 chose the arrangement, and but for magnetic metals and some other magnets set the film's thinning and inner displacements and each slab's far face, which DFT holds as they are. r²SCAN+rVV10 in our DFT code (PAW, 480 eV, dipole correction) relaxed up to 6 Å on each side of the interface, and the same atoms of each slab alone, for up to three pairs of endings. The values are those of the pair with the highest work of separation less the cost of its two cuts, which is the potential's less what the bare slabs gain in DFT. Band edges are those of the unstrained bulk crystals in HSE06, plus any spin–orbit shift from r²SCAN in VASP, lined up by the atoms' potentials in each slab's middle, and followed to the interface along any field there.", "check_against_measurements": {"summary": "The barriers were compared with published measurements on 249 pairs, whatever face was measured and with a pair's two barriers related by its measured gap, and were 0.45 eV off for electrons and 0.53 for holes (root mean square), with the largest misses on wide gaps. Their differences between two substrates under one metal beat predicting none, though for electrons only narrowly without the gaps of over 5 eV, but those between two metals on one substrate didn't: they were 0.44 eV off against 0.38, though 70% of those measured at 0.2 eV or more had the right sign. The works were compared with those of 62 pairs, mostly from liquid drops on ceramics or glass and then raised by 28% (the median by which the solid metals' calculated surface energies exceed their liquids' measured surface tensions), and were 0.76 J/m² too high on average, most of all on nitrides, SiC and diamond, and their differences were worse than predicting none (1.04 against 0.54 J/m²). The dipole is unchecked. Where two metals' barriers were calculated to differ by 0.65 eV or more, the measured difference was typically a third of that, so a ranking of metals is the calculation's, and may not hold in real contacts. The 25 electron barriers that were calculated at 0.6 eV or less, with 1.5 eV or more for holes, were 0.5 eV too low on average. About a fifth of the library was added after this comparison: most of its magnets, ordered alloys and semimetals, every crystal of over 24 atoms, and those with Pr, Nd or a noble gas. Eleven electron barriers with those metals, seven of them Cr's, were then 0.77 eV off, or 0.43 without Cr on BN, which was 2.2 eV too low. Three more were stopped unfinished.", "properties": {"electron barrier": {"bar": "missed, with an error in a change of substrate of 0.63 eV, against a bar of 0.40 and 1.31 for predicting no change", "least_change_taken_as_resolved": "0.65 eV"}, "hole barrier": {"bar": "missed, with an error in a change of substrate of 0.80 eV, against a bar of 0.40 and 1.71 for predicting no change", "least_change_taken_as_resolved": "0.8 eV"}}, "failed": {"a barrier's change between two metals on one substrate": "an error of 0.44 eV, against a bar of 0.40 and 0.38 for predicting no change", "work of separation": "an error in a change of 1.04 J/m², against a bar of 0.45 and 0.54 for predicting no change"}}, "known_limit": "Against measurements of liquid metals on crystals with a gap, this method's works of separation did worse than predicting no change. They are those of ideal, clean faces, and can be many times the measured ones, above all on diamond, SiC and nitrides.", "warnings": ["MoO₂ is taken to have no magnetic order, and so has no spin here, whether or not r²SCAN would give it a moment.", "Nothing tests how far the two crystals would react in time, or whether this interface could be grown. Other faces, endings or oxygen contents can give very different values."], "caution": "Some of these results are doubtful; see the notes after them.", "substrate": {"formula": "PbTiO3", "space_group": "P4mm", "lattice_lengths_A": [3.895, 3.895, 4.133], "face": "(100)", "cells_in_the_ending": 1, "outer_planes_before_relaxing": "TiO₂, PbO at 1.9 Å", "on_the_relaxed_bare_face": "each element's outermost atom lies at a depth of 0.0 Å for O, 0.2 Å for Ti and 1.8 Å for Pb", "hse06_gap_eV": 2.86, "r2scan_rvv10_gap_without_spin_orbit_coupling_eV": 2.0, "spin_orbit_coupling_included": true, "bare_ionisation_energy_eV": 6.12, "bare_electron_affinity_eV": 3.27}, "film": {"formula": "MoO2", "space_group": "P2_1/c", "lattice_lengths_A": [5.534, 4.865, 5.636], "face": "(010)", "cells_in_the_ending": 1, "outer_planes_before_relaxing": "O₂, Mo₂ at 1.1 Å, O₂ at 2.1 Å, O₂ at 2.5 Å", "on_the_relaxed_bare_face": "each element's outermost atom lies at a depth of 0.0 Å for O and 1.3 Å for Mo", "note": "The lattice lengths are the unstrained crystal's, and the bare levels the strained film's.", "bare_work_function_eV": 4.77}, "fit": "3 cells of MoO₂(010) on 5 of PbTiO₃(100), with [001] along [011], in 80.5 Å² and 215 atoms; the film is strained by +2.6% and −2.9% in the plane and +0.5% along its normal", "values": {"electron_barrier_eV": 0.8, "hole_barrier_eV": 2.06, "work_of_separation_J_per_m2": 1.47, "shortest_distance_across_A": 1.83, "interface_dipole_eV": 0.7}, "standard_errors": {}, "definitions": {"electron_barrier_eV": "The substrate's conduction edge less the Fermi level.", "hole_barrier_eV": "The Fermi level less the substrate's valence edge.", "work_of_separation_J_per_m2": "The energy to part the interface into two relaxed slabs, with the film still strained.", "shortest_distance_across_A": "The shortest distance between an atom of the substrate and one of the film.", "interface_dipole_eV": "How far joining raises the film's levels against the substrate's, from where a common vacuum level puts them."}, "search": ["the learned potential PET-MAD, with D3's dispersion, relaxed 32 placings of 2 pairs of endings, and has a work of separation of 1.22 J/m² for this one", "PbTiO₃ ends, before relaxing and in one cell of its face, in TiO₂, PbO at 1.9 Å", "MoO₂ ends, before relaxing and in one cell of its face, in O₂, Mo₂ at 1.1 Å, O₂ at 2.1 Å, O₂ at 2.5 Å"], "other_endings": ["in the same DFT with PbTiO₃ ending in PbO, TiO₂ at 1.9 Å, which ranks 1.20 J/m² behind: electron barrier 2.67 eV, hole barrier 0.19 eV, dipole −0.18 eV and work of separation 0.28 J/m², with a bare ionisation energy of 5.13 eV for PbTiO₃ and O–Pb nearest across (its joined cell's furthest atom, of O, moved 0.92 Å; less sure, for charge in r²SCAN's own bands and a rearranged bare slab)"], "bonding": "shortest distance across 1.83 Å (Mo–O, the film's atom first); contacts within 1.17 times their covalent radii and 0.7 Å of both atoms' shortest: Mo–O 6.2 per nm² at 1.83–2.19 Å, O–Ti 7.5 per nm² at 1.91–2.09 Å", "structure": {"cell_A": [[3.895, 4.133, 0.0], [-11.686, 8.266, 0.0], [0.0, 0.0, 44.8]], "symbols": "Pb O Ti O O Pb O Ti O O Pb O Ti O O Pb O Ti O O Pb O Ti O O Pb O Ti O O Pb O Ti O O Pb O Ti O O Pb O Ti O O Pb O Ti O O Pb O Ti O O Pb O Ti O O Pb O Ti O O Pb O Ti O O Pb O Ti O O Pb O Ti O O Pb O Ti O O Pb O Ti O O Pb O Ti O O Pb O Ti O O Pb O Ti O O Pb O Ti O O Pb O Ti O O Pb O Ti O O Pb O Ti O O O O Mo Mo O O O O Mo Mo O O O O Mo Mo O O O O Mo Mo O O O O Mo Mo O O O O Mo Mo O O O O Mo Mo O O O O Mo Mo O O O O Mo Mo O O O O Mo Mo O O O O Mo Mo O O O O Mo Mo O O O O Mo Mo O O O O Mo Mo O O O O Mo Mo O O", "substrate_atoms": 125, "positions_from_the_learned_potential_A": [[-7.78, 8.09, 6.87], [-5.85, 10.85, 6.85], [-5.84, 10.48, 8.7], [-5.85, 8.7, 8.71], [-7.79, 10.84, 8.73], [-7.78, 8.25, 10.73], [-5.85, 10.82, 10.71], [-5.84, 10.5, 12.64], [-5.84, 8.71, 12.64], [-7.79, 10.81, 12.64], [-7.79, 8.28, 14.59], [-5.84, 10.81, 14.59], [-5.84, 10.5, 16.54], [-5.84, 8.71, 16.54], [-7.79, 10.81, 16.54], [-7.79, 8.28, 18.48], [-5.84, 10.81, 18.48], [-5.82, 10.58, 20.42], [-5.89, 8.8, 20.56], [-7.79, 10.85, 20.51], [-7.65, 8.32, 22.52], [-5.98, 11.0, 22.69], [-5.64, 10.35, 24.45], [-5.82, 8.67, 23.95], [2.28, 3.13, 25.28], [-3.89, 3.96, 6.87], [-1.95, 6.71, 6.85], [-1.94, 6.35, 8.7], [-1.95, 4.57, 8.71], [-3.9, 6.71, 8.73], [-3.89, 4.12, 10.73], [-1.95, 6.69, 10.71], [-1.95, 6.36, 12.64], [-1.95, 4.58, 12.64], [-3.9, 6.68, 12.64], [-3.9, 4.15, 14.59], [-1.95, 6.68, 14.59], [-1.95, 6.36, 16.54], [-1.95, 4.58, 16.54], [-3.9, 6.68, 16.54], [-3.9, 4.15, 18.48], [-1.95, 6.68, 18.48], [-1.91, 6.38, 20.38], [-1.86, 4.59, 20.35], [-3.94, 6.7, 20.32], [-3.84, 4.5, 22.19], [-2.26, 6.65, 22.23], [-1.66, 6.69, 24.08], [-2.11, 4.72, 23.91], [-3.79, 6.78, 25.05], [-3.89, 8.09, 6.87], [-5.85, 6.71, 6.85], [-5.84, 6.35, 8.7], [-5.85, 4.57, 8.71], [-7.79, 6.71, 8.73], [-3.89, 8.25, 10.73], [-5.85, 6.69, 10.71], [-5.84, 6.36, 12.64], [-5.84, 4.58, 12.64], [-7.79, 6.68, 12.64], [-3.9, 8.28, 14.59], [-5.84, 6.68, 14.59], [-5.84, 6.36, 16.54], [-5.84, 4.58, 16.54], [-7.79, 6.68, 16.54], [-3.9, 8.28, 18.48], [-5.84, 6.68, 18.48], [-5.82, 6.38, 20.46], [-5.89, 4.61, 20.37], [-7.82, 6.68, 20.52], [-3.87, 8.41, 22.34], [-5.73, 6.62, 22.47], [-5.64, 6.28, 24.54], [-5.59, 4.48, 23.88], [-7.73, 6.19, 24.78], [-7.78, 12.23, 6.87], [1.95, 2.58, 6.85], [1.95, 2.21, 8.7], [-9.74, 8.7, 8.71], [-0.0, 2.58, 8.73], [-7.78, 12.38, 10.73], [1.94, 2.56, 10.71], [1.95, 2.23, 12.64], [-9.74, 8.71, 12.64], [-0.0, 2.54, 12.64], [-0.0, 0.02, 14.59], [1.95, 2.54, 14.59], [1.95, 2.23, 16.54], [-9.74, 8.71, 16.54], [-0.0, 2.54, 16.54], [-0.0, 0.02, 18.48], [1.95, 2.54, 18.48], [1.94, 2.14, 20.43], [-9.75, 8.65, 20.4], [0.09, 2.52, 20.44], [3.67, 3.98, 22.4], [-9.53, 10.44, 22.59], [1.55, 1.79, 24.47], [-8.95, 8.61, 25.07], [-0.12, 2.43, 23.88], [0.01, 3.96, 6.87], [-1.95, 2.58, 6.85], [-1.94, 2.21, 8.7], [1.94, 4.57, 8.71], [-0.0, 6.71, 8.73], [0.01, 4.12, 10.73], [-1.95, 2.56, 10.71], [-1.95, 2.23, 12.64], [1.95, 4.58, 12.64], [-0.0, 6.68, 12.64], [-0.0, 4.15, 14.59], [-1.95, 2.54, 14.59], [-1.95, 2.23, 16.54], [1.95, 4.58, 16.54], [-0.0, 6.68, 16.54], [-0.0, 4.15, 18.48], [-1.95, 2.54, 18.48], [-1.94, 2.24, 20.42], [2.02, 4.56, 20.52], [0.0, 6.64, 20.4], [0.04, 4.23, 22.29], [-1.86, 2.65, 22.2], [-1.95, 2.9, 24.16], [1.5, 5.66, 25.37], [0.07, 6.65, 23.63], [2.75, 4.76, 37.95], [-8.76, 10.09, 37.58], [-1.96, 4.85, 36.62], [-7.89, 8.74, 36.5], [-0.6, 3.56, 35.76], [0.15, 0.94, 35.68], [2.06, 3.01, 35.24], [-9.13, 8.35, 35.16], [0.61, 3.85, 34.18], [1.33, 1.46, 34.12], [-0.62, 5.22, 33.26], [-0.13, 2.3, 33.15], [1.83, 4.38, 32.78], [-9.05, 10.03, 32.69], [-1.9, 4.91, 31.77], [-7.85, 8.66, 31.68], [-0.68, 3.54, 30.8], [0.12, 0.94, 30.69], [2.11, 2.97, 30.32], [-9.11, 8.36, 30.2], [0.64, 3.82, 29.36], [-10.31, 9.72, 29.23], [-0.64, 5.2, 28.42], [-0.11, 2.36, 28.26], [1.89, 4.33, 27.86], [-9.03, 10.02, 27.68], [-1.85, 4.91, 27.09], [-7.77, 8.67, 26.7], [-1.09, 3.59, 25.92], [0.26, 0.96, 25.91], [-7.64, 7.51, 37.95], [-3.56, 8.71, 37.58], [3.23, 3.48, 36.62], [-2.7, 7.36, 36.5], [-7.09, 10.45, 35.76], [-6.34, 7.83, 35.68], [-4.43, 9.9, 35.24], [-3.94, 6.97, 35.16], [-5.88, 10.73, 34.18], [-5.16, 8.35, 34.12], [-11.01, 7.97, 33.26], [-6.62, 9.19, 33.15], [-8.56, 7.13, 32.78], [-3.86, 8.65, 32.69], [3.29, 3.53, 31.77], [-2.66, 7.28, 31.68], [-7.17, 10.43, 30.8], [-6.36, 7.83, 30.72], [-4.41, 9.89, 30.28], [-3.94, 6.98, 30.2], [-5.92, 10.72, 29.32], [-5.18, 8.35, 29.25], [-11.02, 7.96, 28.37], [-6.66, 9.19, 28.24], [-8.69, 7.17, 27.74], [-4.0, 8.58, 27.67], [-8.29, 11.8, 26.85], [-2.73, 7.27, 26.76], [-6.94, 10.46, 25.85], [-6.15, 7.66, 26.05], [-2.45, 6.13, 37.95], [-2.26, 3.2, 37.58], [-7.16, 6.23, 36.62], [-1.4, 1.85, 36.5], [-5.79, 4.94, 35.76], [-1.15, 6.45, 35.68], [-3.13, 4.39, 35.24], [1.26, 5.59, 35.16], [-4.58, 5.22, 34.18], [-3.86, 2.84, 34.12], [-5.82, 6.6, 33.26], [-1.43, 7.81, 33.15], [-3.36, 5.76, 32.78], [-2.56, 3.14, 32.69], [-7.1, 6.28, 31.77], [-1.36, 1.77, 31.68], [-5.89, 4.91, 30.83], [-1.17, 6.44, 30.73], [-3.15, 4.4, 30.32], [1.26, 5.61, 30.22], [-4.66, 5.2, 29.35], [-3.89, 2.86, 29.28], [-5.98, 6.56, 28.48], [-1.52, 7.77, 28.29], [-3.49, 5.69, 27.77], [-2.62, 3.1, 27.82], [-7.12, 6.29, 27.0], [-1.33, 1.74, 26.83], [-5.91, 5.02, 26.15], [-1.16, 6.32, 25.91]], "relaxed_positions_A": [[-7.78, 8.09, 6.87], [-5.85, 10.85, 6.85], [-5.84, 10.48, 8.7], [-5.85, 8.7, 8.71], [-7.79, 10.84, 8.73], [-7.78, 8.25, 10.73], [-5.85, 10.82, 10.71], [-5.84, 10.5, 12.64], [-5.84, 8.71, 12.64], [-7.79, 10.81, 12.64], [-7.79, 8.28, 14.59], [-5.84, 10.81, 14.59], [-5.84, 10.5, 16.54], [-5.84, 8.71, 16.54], [-7.79, 10.81, 16.54], [-7.79, 8.28, 18.48], [-5.84, 10.81, 18.48], [-5.81, 10.58, 20.46], [-5.88, 8.79, 20.57], [-7.8, 10.83, 20.49], [-7.65, 8.37, 22.47], [-5.95, 10.99, 22.62], [-5.66, 10.39, 24.46], [-5.84, 8.72, 23.9], [2.25, 3.12, 25.25], [-3.89, 3.96, 6.87], [-1.95, 6.71, 6.85], [-1.94, 6.35, 8.7], [-1.95, 4.57, 8.71], [-3.9, 6.71, 8.73], [-3.89, 4.12, 10.73], [-1.95, 6.69, 10.71], [-1.95, 6.36, 12.64], [-1.95, 4.58, 12.64], [-3.9, 6.68, 12.64], [-3.9, 4.15, 14.59], [-1.95, 6.68, 14.59], [-1.95, 6.36, 16.54], [-1.95, 4.58, 16.54], [-3.9, 6.68, 16.54], [-3.9, 4.15, 18.48], [-1.95, 6.68, 18.48], [-1.91, 6.38, 20.38], [-1.87, 4.58, 20.31], [-3.95, 6.67, 20.3], [-3.83, 4.48, 22.21], [-2.27, 6.58, 22.23], [-1.64, 6.64, 24.05], [-2.19, 4.7, 24.02], [-3.81, 6.78, 25.03], [-3.89, 8.09, 6.87], [-5.85, 6.71, 6.85], [-5.84, 6.35, 8.7], [-5.85, 4.57, 8.71], [-7.79, 6.71, 8.73], [-3.89, 8.25, 10.73], [-5.85, 6.69, 10.71], [-5.84, 6.36, 12.64], [-5.84, 4.58, 12.64], [-7.79, 6.68, 12.64], [-3.9, 8.28, 14.59], [-5.84, 6.68, 14.59], [-5.84, 6.36, 16.54], [-5.84, 4.58, 16.54], [-7.79, 6.68, 16.54], [-3.9, 8.28, 18.48], [-5.84, 6.68, 18.48], [-5.81, 6.37, 20.48], [-5.88, 4.59, 20.38], [-7.81, 6.69, 20.51], [-3.85, 8.43, 22.41], [-5.73, 6.57, 22.48], [-5.59, 6.26, 24.59], [-5.61, 4.41, 23.89], [-7.77, 6.1, 24.86], [-7.78, 12.23, 6.87], [1.95, 2.58, 6.85], [1.95, 2.21, 8.7], [-9.74, 8.7, 8.71], [-0.0, 2.58, 8.73], [-7.78, 12.38, 10.73], [1.94, 2.56, 10.71], [1.95, 2.23, 12.64], [-9.74, 8.71, 12.64], [0.0, 2.54, 12.64], [0.0, 0.02, 14.59], [1.95, 2.54, 14.59], [1.95, 2.23, 16.54], [-9.74, 8.71, 16.54], [0.0, 2.54, 16.54], [0.0, 0.02, 18.48], [1.95, 2.54, 18.48], [1.94, 2.15, 20.43], [-9.76, 8.65, 20.38], [0.09, 2.52, 20.44], [3.68, 3.98, 22.4], [-9.55, 10.44, 22.57], [1.53, 1.75, 24.48], [-9.01, 8.53, 25.02], [-0.15, 2.35, 23.86], [0.01, 3.96, 6.87], [-1.95, 2.58, 6.85], [-1.94, 2.21, 8.7], [1.94, 4.57, 8.71], [-0.0, 6.71, 8.73], [0.01, 4.12, 10.73], [-1.95, 2.56, 10.71], [-1.95, 2.23, 12.64], [1.95, 4.58, 12.64], [0.0, 6.68, 12.64], [0.0, 4.15, 14.59], [-1.95, 2.54, 14.59], [-1.95, 2.23, 16.54], [1.95, 4.58, 16.54], [0.0, 6.68, 16.54], [0.0, 4.15, 18.48], [-1.95, 2.54, 18.48], [-1.94, 2.25, 20.43], [2.02, 4.56, 20.54], [0.0, 6.62, 20.4], [0.07, 4.18, 22.3], [-1.87, 2.71, 22.2], [-1.94, 2.87, 24.19], [1.48, 5.62, 25.37], [0.07, 6.59, 23.61], [2.71, 4.75, 37.93], [-8.79, 10.08, 37.57], [-2.0, 4.85, 36.61], [-7.92, 8.73, 36.49], [-0.63, 3.56, 35.75], [0.12, 0.93, 35.67], [2.03, 3.01, 35.23], [-9.16, 8.34, 35.15], [0.58, 3.84, 34.17], [1.3, 1.45, 34.11], [-0.66, 5.21, 33.25], [-0.17, 2.29, 33.14], [1.8, 4.37, 32.77], [-9.09, 10.02, 32.68], [-1.93, 4.9, 31.76], [-7.89, 8.65, 31.67], [-0.71, 3.54, 30.8], [0.1, 0.93, 30.69], [2.07, 2.97, 30.31], [-9.14, 8.36, 30.19], [0.61, 3.81, 29.32], [-10.34, 9.72, 29.21], [-0.69, 5.19, 28.39], [-0.17, 2.33, 28.28], [1.84, 4.3, 27.86], [-9.09, 10.01, 27.67], [-1.91, 4.92, 27.03], [-7.8, 8.64, 26.71], [-1.06, 3.55, 25.93], [0.25, 0.93, 25.92], [-7.67, 7.5, 37.93], [-3.6, 8.7, 37.57], [3.2, 3.47, 36.61], [-2.73, 7.35, 36.49], [-7.12, 10.44, 35.75], [-6.37, 7.82, 35.67], [-4.47, 9.9, 35.23], [-3.97, 6.96, 35.15], [-5.91, 10.73, 34.17], [-5.19, 8.34, 34.11], [-11.05, 7.97, 33.25], [-6.66, 9.18, 33.14], [-8.59, 7.13, 32.77], [-3.89, 8.64, 32.68], [3.26, 3.52, 31.76], [-2.69, 7.28, 31.67], [-7.2, 10.43, 30.8], [-6.39, 7.83, 30.72], [-4.45, 9.89, 30.28], [-3.96, 6.99, 30.19], [-5.95, 10.71, 29.3], [-5.22, 8.35, 29.24], [-11.07, 7.94, 28.38], [-6.72, 9.17, 28.25], [-8.73, 7.15, 27.76], [-4.05, 8.6, 27.65], [-8.33, 11.77, 26.84], [-2.74, 7.28, 26.79], [-6.99, 10.43, 25.82], [-6.19, 7.65, 26.02], [-2.48, 6.13, 37.93], [-2.3, 3.19, 37.57], [-7.19, 6.22, 36.61], [-1.43, 1.84, 36.49], [-5.82, 4.93, 35.75], [-1.18, 6.44, 35.67], [-3.17, 4.38, 35.23], [1.22, 5.59, 35.15], [-4.61, 5.22, 34.17], [-3.89, 2.83, 34.11], [-5.85, 6.59, 33.25], [-1.46, 7.8, 33.14], [-3.4, 5.75, 32.77], [-2.59, 3.13, 32.68], [-7.13, 6.28, 31.76], [-1.39, 1.76, 31.67], [-5.91, 4.91, 30.83], [-1.2, 6.43, 30.71], [-3.17, 4.39, 30.3], [1.24, 5.61, 30.21], [-4.68, 5.21, 29.32], [-3.91, 2.87, 29.26], [-5.98, 6.56, 28.47], [-1.56, 7.78, 28.3], [-3.51, 5.73, 27.81], [-2.67, 3.12, 27.77], [-7.17, 6.3, 26.96], [-1.35, 1.71, 26.84], [-5.86, 5.06, 26.16], [-1.18, 6.4, 25.91]], "largest_force_eV_per_A": 0.075}, "notes_on_the_results": {"warnings": ["The joined cell has rearranged, moving an atom of O in PbTiO₃ by 2.0 Å, and another search could end elsewhere.", "The crystals have begun to react or mix, and the values include that. These atoms have lost at least half of their shortest bonds to their own crystal, and are bonded to the other: 1 O of PbTiO₃ (from Ti to Mo).", "Alone, the slab of MoO₂ has rearranged, moving an atom of O by 1.3 Å. Its bare levels are that slab's, and the work is measured against it."]}, "run_times": ["structure search with the learned potential PET-MAD and D3 (215 atoms): 808 s on 16 vCPUs (AMD EPYC).", "r²SCAN+rVV10 potentials and edges of a bulk crystal in our DFT code (5 atoms): 4 s on 16 vCPUs (AMD EPYC).", "HSE06 band edges of a bulk crystal in our DFT code (5 atoms): 10 s on 16 vCPUs (AMD EPYC).", "r²SCAN+rVV10 relaxation of a slab in our DFT code, 5 runs (90 to 215 atoms): 94 to 3,681 s each on 16 vCPUs (Intel Xeon).", "r²SCAN+rVV10 single point of a slab in our DFT code, 5 runs (90 to 215 atoms): 43 to 585 s each on 16 vCPUs (AMD EPYC, Intel Xeon)."]}